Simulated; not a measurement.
{"series": "The (100) films of Cu3Al (space group Pmmn)", "what_changes": "the thickness", "about": "These values are gathered from the members' own records, and the series may have further members that aren't given here. A pair of members is compared in the methods that have both. The methods disagree on it if two put it in opposite orders, each by more than any stated margin, and it's otherwise too close to tell if one is within that margin. Signs are counted likewise. A percentage is null where the mean size is within the margin. Agreement between methods doesn't show that they're right.", "quantities": [{"quantity": "the ballistic conductance per area along [001], in 1/(fΩ m²)", "methods_and_checks": ["Plane-wave DFT in VASP, for perfect, free-standing cuts through the crystal, relaxed in r²SCAN in their shortest repeat, and scaled to each other method's lattice. Sizes are nominal. The ballistic conductance counts the open channels at 300 K, and isn't a resistivity. It hasn't been checked against measurements."], "members": [{"member": "0.21 nm, of AlCu3", "note": "In r²SCAN and PBEsol the chemical potential is over 0.05 eV from the self-consistent run's Fermi level, so that run's k-points or smearing may be too coarse, and the work function may be as far off.", "r²SCAN": 1.53, "PBEsol": 1.56, "RPBE": 1.44}, {"member": "0.42 nm, of Al2Cu6", "r²SCAN": 1.17, "PBEsol": 1.18, "RPBE": 1.09}, {"member": "0.63 nm, of Al3Cu9", "r²SCAN": 1.01, "PBEsol": 1.01, "RPBE": 0.951}, {"member": "0.84 nm, of Al4Cu12", "r²SCAN": 0.893, "PBEsol": 0.93, "RPBE": 0.865}, {"member": "1.26 nm, of Al6Cu18", "r²SCAN": 0.889, "PBEsol": 0.895, "RPBE": 0.834}, {"member": "1.47 nm, of Al7Cu21", "r²SCAN": 0.876, "PBEsol": 0.894, "RPBE": 0.806}], "agreement": {"margin": 0.03, "all methods": {"on_each_member's_sign": {"agree": 6, "disagree": 0}, "on_each_pair's_order": {"agree": 12, "disagree": 0, "too_close_to_tell": 3}}, "PBEsol against r²SCAN": {"on_each_member's_sign": {"agree": 6, "disagree": 0}, "on_each_pair's_order": {"agree": 12, "disagree": 0, "too_close_to_tell": 3}, "mean_difference": 0.0168, "mean_absolute_difference_as_percent_of_the_mean_size": 1.6, "mean_absolute_difference_in_changes_between_members_as_percent_of_their_mean_size": 6.3}, "RPBE against r²SCAN": {"on_each_member's_sign": {"agree": 6, "disagree": 0}, "on_each_pair's_order": {"agree": 12, "disagree": 0, "too_close_to_tell": 3}, "mean_difference": -0.0637, "mean_absolute_difference_as_percent_of_the_mean_size": 6.0, "mean_absolute_difference_in_changes_between_members_as_percent_of_their_mean_size": 9.4}}}, {"quantity": "the ballistic conductance per area along [010], in 1/(fΩ m²)", "methods_and_checks": ["Plane-wave DFT in VASP, for perfect, free-standing cuts through the crystal, relaxed in r²SCAN in their shortest repeat, and scaled to each other method's lattice. Sizes are nominal. The ballistic conductance counts the open channels at 300 K, and isn't a resistivity. It hasn't been checked against measurements."], "members": [{"member": "0.21 nm, of AlCu3", "note": "In r²SCAN and PBEsol the chemical potential is over 0.05 eV from the self-consistent run's Fermi level, so that run's k-points or smearing may be too coarse, and the work function may be as far off.", "r²SCAN": 1.4, "PBEsol": 1.4, "RPBE": 1.19}, {"member": "0.42 nm, of Al2Cu6", "r²SCAN": 1.17, "PBEsol": 1.19, "RPBE": 1.09}, {"member": "0.63 nm, of Al3Cu9", "r²SCAN": 1.13, "PBEsol": 1.13, "RPBE": 1.07}, {"member": "0.84 nm, of Al4Cu12", "r²SCAN": 0.881, "PBEsol": 0.913, "RPBE": 0.882}, {"member": "1.26 nm, of Al6Cu18", "r²SCAN": 0.859, "PBEsol": 0.886, "RPBE": 0.857}, {"member": "1.47 nm, of Al7Cu21", "r²SCAN": 0.904, "PBEsol": 0.931, "RPBE": 0.869}], "agreement": {"margin": 0.03, "all methods": {"on_each_member's_sign": {"agree": 6, "disagree": 0}, "on_each_pair's_order": {"agree": 11, "disagree": 0, "too_close_to_tell": 4}}, "PBEsol against r²SCAN": {"on_each_member's_sign": {"agree": 6, "disagree": 0}, "on_each_pair's_order": {"agree": 13, "disagree": 0, "too_close_to_tell": 2}, "mean_difference": 0.0177, "mean_absolute_difference_as_percent_of_the_mean_size": 1.7, "mean_absolute_difference_in_changes_between_members_as_percent_of_their_mean_size": 6.5}, "RPBE against r²SCAN": {"on_each_member's_sign": {"agree": 6, "disagree": 0}, "on_each_pair's_order": {"agree": 11, "disagree": 0, "too_close_to_tell": 4}, "mean_difference": -0.0643, "mean_absolute_difference_as_percent_of_the_mean_size": 6.1, "mean_absolute_difference_in_changes_between_members_as_percent_of_their_mean_size": 34.6}}}, {"quantity": "the excess energy over the bulk and any surplus element, for the nominal surface, as a mean of both faces, in J/m²", "methods_and_checks": ["Plane-wave DFT in VASP, for perfect, free-standing cuts through the crystal, relaxed in r²SCAN in their shortest repeat, and scaled to each other method's lattice. Sizes are nominal. The ballistic conductance counts the open channels at 300 K, and isn't a resistivity. It hasn't been checked against measurements."], "members": [{"member": "0.21 nm, of AlCu3", "note": "In r²SCAN and PBEsol the chemical potential is over 0.05 eV from the self-consistent run's Fermi level, so that run's k-points or smearing may be too coarse, and the work function may be as far off.", "r²SCAN": 1.3, "PBEsol": 1.37, "RPBE": 0.93}, {"member": "0.42 nm, of Al2Cu6", "r²SCAN": 1.45, "PBEsol": 1.51, "RPBE": 1.07}, {"member": "0.63 nm, of Al3Cu9", "r²SCAN": 1.48, "PBEsol": 1.54, "RPBE": 1.1}, {"member": "0.84 nm, of Al4Cu12", "r²SCAN": 1.49, "PBEsol": 1.54, "RPBE": 1.11}, {"member": "1.26 nm, of Al6Cu18", "r²SCAN": 1.49, "PBEsol": 1.54, "RPBE": 1.11}, {"member": "1.47 nm, of Al7Cu21", "r²SCAN": 1.49, "PBEsol": 1.55, "RPBE": 1.12}], "agreement": {"margin": 0.03, "all methods": {"on_each_member's_sign": {"agree": 6, "disagree": 0}, "on_each_pair's_order": {"agree": 6, "disagree": 0, "too_close_to_tell": 9}}, "PBEsol against r²SCAN": {"on_each_member's_sign": {"agree": 6, "disagree": 0}, "on_each_pair's_order": {"agree": 6, "disagree": 0, "too_close_to_tell": 9}, "mean_difference": 0.0583, "mean_absolute_difference_as_percent_of_the_mean_size": 4.0, "mean_absolute_difference_in_changes_between_members_as_percent_of_their_mean_size": 12.0}, "RPBE against r²SCAN": {"on_each_member's_sign": {"agree": 6, "disagree": 0}, "on_each_pair's_order": {"agree": 8, "disagree": 0, "too_close_to_tell": 7}, "mean_difference": -0.377, "mean_absolute_difference_as_percent_of_the_mean_size": 26.0, "mean_absolute_difference_in_changes_between_members_as_percent_of_their_mean_size": 7.4}}}]}